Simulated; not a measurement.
{"formula": "Sr2GaTaO6", "space_group": "C2/m", "property": "lattice thermal conductivity", "of": {"temperature_K": 300}, "method": {"name": "the phonons' Boltzmann equation with three-phonon, four-phonon and isotope scattering, and wave-like tunnelling between branches, on forces from r²SCAN", "program": "The DFT code, phono3py 4.13 and FourPhonon 1.3, with our own scripts for the force constants", "known_error": "In our test of r²SCAN near 300 K on 44 crystals that are bonded in three dimensions, it lay typically 13% above single crystals' measured values and 50% above polycrystals', and one in ten was off by a factor of 2."}, "notes": ["The conductivity is a mean over directions, for the perfect lattice as it is at 0 K, whether or not that survives to this temperature.", "The force constants were fitted to the forces in 142 randomly displaced supercells, with Born charges found by perturbation theory with r²SCAN.", "The strongest bonds set the cubic forces' share, which says little of a loosely held atom.", "The carriers' medians are weighted by the heat that each mode carries, and that of the free path needn't be the product of the other two. These medians follow whichever modes still carry the heat, so more scattering can raise them.", "Branches are counted from the lowest at each wavevector.", "The phonons' mesh has 810 wavevectors, and a listed mode's share of the heat is that of all its equivalent wavevectors together. The modes nearest Γ also stand for the longer waves that the mesh misses, so their shares, and those of the lowest frequencies, depend on the mesh. The four-phonon rates are sampled at random, so the lifetime and share of a mode that is scattered mostly that way can be far off.", "Tunnelling between branches is in the conductivity, and is left out of the shares of the heat and of the medians.", "An element's sites are numbered in the order in which the structure lists them.", "Wavevectors q are in the reciprocal axes of the conventional cell.", "The values leave out spin–orbit coupling.", "The remaining notes are on the crystal's structure and ground state.", "In a wide-gap oxide of Ti, V, Nb, Ta, Mo or W, the gap in r²SCAN is typically 0 to 15% below the measured edge of absorption, by our tests."], "values": {"conductivity_W_per_m_K": 4.6, "conductivity_by_axis_W_per_m_K": {"a": 4.3, "b": 4.6, "c": 4.9}, "principal_conductivities_W_per_m_K": [4.1, 4.6, 4.9], "isotopically_pure_conductivity_W_per_m_K": 4.6, "conductivity_in_100_nm_grains_W_per_m_K": 4.0, "conductivity_by_axis_within_one_100_nm_grain_W_per_m_K": {"a": 3.9, "b": 4.1, "c": 4.3}, "frequency_below_which_heat_is_carried_in_100_nm_grains_cm-1": {"50%": 145, "90%": 356}, "percent_of_heat_by_the_lowest_three_branches_in_100_nm_grains": 38, "lattice_thermal_diffusivity_mm2_per_s": 1.7, "isochoric_heat_capacity_MJ_per_m3_K": 2.71, "heat_carriers": {"median_free_path_nm": 3.8, "median_speed_km_per_s": 2.9, "median_lifetime_ps": 1.8, "percent_of_heat_capacity_that_carries_half_the_heat": 7.1}, "frequency_below_which_heat_is_carried_cm-1": {"50%": 114, "90%": 344}, "percent_of_heat_by_frequency_cm-1": {"0 to 50": 14, "50 to 100": 32, "100 to 150": 11, "150 to 200": 13, "200 to 250": 6, "250 to 300": 6, "300 to 350": 8, "350 to 400": 4, "400 to 450": 2, "over 450": 4}, "percent_of_heat_by_branch": {"1": 13, "2": 20, "3": 11, "4": 5, "5": 2, "6": 1, "7 to 30": 47}, "modes_that_carry_the_most_heat": [{"branch": 3, "at": "q = (0, 0, 1/9)", "equivalent_wavevectors": 2, "frequency_cm-1": 55, "speed_km_per_s": 6.6, "lifetime_ps": 16, "percent_of_heat": 2.8}, {"branch": 3, "at": "q = (1/5, 0, −1/9)", "equivalent_wavevectors": 2, "frequency_cm-1": 52, "speed_km_per_s": 6.6, "lifetime_ps": 15, "percent_of_heat": 2.6}, {"branch": 3, "at": "q = (0, 1/9, 0)", "equivalent_wavevectors": 2, "frequency_cm-1": 44, "speed_km_per_s": 6.5, "lifetime_ps": 12, "percent_of_heat": 1.7}, {"branch": 2, "at": "q = (1/5, 0, 0)", "equivalent_wavevectors": 2, "frequency_cm-1": 32, "speed_km_per_s": 3.6, "lifetime_ps": 30, "percent_of_heat": 1.7}, {"branch": 2, "at": "q = (0, 1/9, 1/9)", "equivalent_wavevectors": 4, "frequency_cm-1": 40, "speed_km_per_s": 3.5, "lifetime_ps": 17, "percent_of_heat": 1.4}, {"branch": 2, "at": "q = (1/5, 1/9, −1/9)", "equivalent_wavevectors": 4, "frequency_cm-1": 38, "speed_km_per_s": 3.6, "lifetime_ps": 16, "percent_of_heat": 1.3}, {"branch": 2, "at": "q = (0, 1/9, 0)", "equivalent_wavevectors": 2, "frequency_cm-1": 25, "speed_km_per_s": 3.9, "lifetime_ps": 21, "percent_of_heat": 1.1}, {"branch": 2, "at": "q = (1/5, 0, −1/9)", "equivalent_wavevectors": 2, "frequency_cm-1": 27, "speed_km_per_s": 3.5, "lifetime_ps": 17, "percent_of_heat": 0.8}], "heat_capacity_weighted_anharmonic_linewidth_percent_of_frequency": 3.0, "cubic_forces_at_classical_thermal_displacements_percent_of_harmonic": 13, "four_phonon_percent_of_heat_carrying_phonons_scattering": 16, "tunnelling_percent_of_conductivity": 12}, "structure": {"cell": {"a": 9.651, "b": 5.574, "c": 5.592, "beta": 125.39}, "sites": [["Sr", "4i", 0.2503, 0, 0.7515], ["Ga", "2a", 0, 0, 0], ["Ta", "2d", 0, 0.5, 0.5], ["O", "4i", 0.25, 0, 0.2885], ["O", "8j", 0.0197, 0.25, 0.7695]], "relaxed_in": "r²SCAN", "starting_structure": "a guess, made by putting other elements into a known structure and scaling its cell"}, "ground_state": {"method": "r²SCAN", "program": "dft", "energy_above_hull_meV_per_atom": 0, "magnetic_order": "none"}, "notes_on_the_results": {"notes": ["The direction of the lowest principal value lies 6° from the normal to b and c.", "The conductivity would be 19% higher without four-phonon scattering, and 3% lower in the relaxation-time approximation.", "Our own correction for the longest sound waves, which phono3py's mesh samples poorly, gives 7% of the conductivity.", "The grains' walls are taken to scatter every phonon. The conductivity in grains includes 0.57 W/(m K) of tunnelling, which was calculated again with the walls' scattering added to the modes' widths. The values by axis within one grain include tunnelling.", "Tunnelling isn't calculated again for the mean values without four-phonon scattering and with one isotope of each element, but is held at 0.56 W/(m K).", "By the fitted force constants, the lowest optical mode at Γ is 42 cm⁻¹, with 100% of its kinetic energy on O (89% on O2 and 11% on O1); and the lowest mode of the waves that double the cell, at the zone-boundary point q = (1, 0, 0), is 44 cm⁻¹, with 68% of its kinetic energy on O (68% on O2) and 32% on Sr. A mode can be low because its atoms are heavy, so these shares needn't show which atom is held most loosely.", "A separate calculation of its harmonic spectrum, by frozen waves, found no imaginary mode at its own wavevectors.", "The remaining notes are on the crystal's structure and ground state.", "The crystal's relaxation began in space group P2_1/c with 20 atoms in the primitive cell, and ended within 0.03 Å of the higher symmetry of space group C2/m."]}, "run_times": {"this_property": ["Drawing of randomly displaced supercells: 3 s on 4 vCPUs (AMD EPYC).", "r²SCAN single point, 122 runs: from 11 s (30 atoms, 12 k-points) to 39 s (40 atoms, 12 k-points) on 4 vCPUs (Intel Xeon), summing to 50 min.", "r²SCAN single point, 24 runs (50 atoms): from 8 s (9 k-points) to 22 s (12 k-points) on 16 vCPUs (Intel Xeon), summing to 4.5 min.", "r²SCAN DFPT permittivity and Born charges with their ground state (10 atoms, 4×4×4 k-mesh, further k-points of its own for the field's response): 10 s on 16 vCPUs (Intel Xeon).", "phono3py and FourPhonon, phonon Boltzmann transport with three-phonon scattering and randomly sampled four-phonon processes, after a fit of force constants to given forces (10 atoms, 810 three-phonon q-points): 5.1 min on 16 vCPUs (AMD EPYC).", "Together these used 5.9 vCPU-hours."]}}